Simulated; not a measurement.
{"series": "Clusters of 2 atoms on Ru(0001), with a quarter layer of O in hcp hollows (2×2)", "what_changes": "the metal", "about": "These values are gathered from the members' own records, and the series may have further members that aren't given here. A pair of members is compared in the methods that have both. The methods disagree on it if two put it in opposite orders, each by more than any stated margin, and it's otherwise too close to tell if one is within that margin. Signs are counted likewise. A percentage is null where the mean size is within the margin. Agreement between methods doesn't show that they're right.", "quantities": [{"quantity": "binding per atom, against lone adatoms, in eV", "methods_and_checks": ["Slab DFT in our DFT code, on the lowest flat and heaped clusters that a search with learned potentials and DFT found. Each semilocal method relaxed those, and any hybrid's or VASP's values are single points. A positive binding is a gain. One that breaks or much stretches a bond of the slab counts as reacted, and is used only where no other was found, or where most clusters react. A cluster is heaped if an atom sits on top of others, or stands over 1.2 Å above one and clearly further from the slab, so an upright one counts. Any other is called flat, and can be tilted, puckered or even three-dimensional. Either may be a saddle. This method missed our own marks against measurements. In r²SCAN+rVV10, dimers' binding on metals had a median error of 47% (0.09 eV; always guessing the measured median gives 34%), too strong in 6 of 14, with the right sign in 10 of 11 changes over 0.1 eV. Lone atoms' binding, nearly all on metals, had a median error of 26% (0.53 eV; always guessing the measured median gives 15%), too strong in 21 of 26, with the right sign in 48 of 62 changes over 0.1 eV. Whether the flat cluster of six is the lower gave the observed wetting in 50 of 59 pairs, and wrongly said 'wets' in 9 and 'does not wet' in 0, while guessing that metals alone are wetted gets 50. No nitride, silica or passivated face was among these. The search can miss a form's lowest cluster, and the slab, its mesh or a sheet's cell can be too small. A search of twice the effort from another seed, on 25 random pairs whose surface mostly stays intact, ended over 0.1 eV lower for 8 of 129 structures and as much higher for 1 (by at most 1.2 eV, or 11% of that one's binding against free atoms). It found 6 forms that the first hadn't, and missed 3. With a denser mesh (and a metal one layer thicker) or a wider sheet, the binding per atom of 12 clusters of four against free atoms moved by at most 0.09 eV (2%). Heaped less flat moved by at most 0.11 eV (10% of its mean size), but for one case whose new search missed the lowest heap, by 2.0 eV."], "members": [{"member": "Ag", "note": "Its own record lists doubts.", "r²SCAN+rVV10": 0.09, "RPBE": 0.0, "PBEsol": 0.08}, {"member": "Al", "note": "A reacted structure lies 2.0 eV lower in r²SCAN+rVV10. Its own record lists doubts.", "r²SCAN+rVV10": -0.01, "RPBE": 0.0, "PBEsol": 0.03}, {"member": "Au", "note": "Its own record lists doubts.", "r²SCAN+rVV10": 0.07, "RPBE": -0.02, "PBEsol": 0.09}, {"member": "Bi", "note": "Its own record lists doubts.", "r²SCAN+rVV10": -0.12, "RPBE": -0.15, "PBEsol": -0.1}, {"member": "Co", "note": "A reacted structure lies 0.5 eV lower in r²SCAN+rVV10. Its own record lists doubts.", "r²SCAN+rVV10": 0.32, "RPBE": 0.25}, {"member": "Cu", "note": "Its own record lists doubts.", "r²SCAN+rVV10": 0.18, "RPBE": 0.06, "PBEsol": 0.13}, {"member": "Fe", "note": "The surface reacts, and a lower structure may well have been missed.", "r²SCAN+rVV10": 0.7, "RPBE": 0.71}, {"member": "In", "note": "Its own record lists doubts.", "r²SCAN+rVV10": 0.08, "RPBE": -0.01, "PBEsol": 0.11}, {"member": "Ir", "note": "The surface reacts, and a lower structure may well have been missed.", "r²SCAN+rVV10": 0.35, "RPBE": 0.02, "PBEsol": 0.32}, {"member": "Mg", "note": "A reacted structure lies 0.5 eV lower in r²SCAN+rVV10. Its own record lists doubts.", "r²SCAN+rVV10": 0.06, "RPBE": 0.07, "PBEsol": 0.02}, {"member": "Mn", "note": "A reacted structure lies 0.6 eV lower in r²SCAN+rVV10. Its own record lists doubts.", "r²SCAN+rVV10": 0.17, "RPBE": 0.19, "PBEsol": 0.22}, {"member": "Mo", "note": "A reacted structure lies 3.6 eV lower in r²SCAN+rVV10. Its own record lists doubts.", "r²SCAN+rVV10": 0.45, "RPBE": 0.5, "PBEsol": 0.48}, {"member": "Nb", "note": "The surface reacts, and a lower structure may well have been missed.", "r²SCAN+rVV10": 0.8, "RPBE": 0.58, "PBEsol": 0.84}, {"member": "Ni", "note": "Its own record lists doubts.", "r²SCAN+rVV10": 0.28, "RPBE": 0.07}, {"member": "Pd", "note": "Its own record lists doubts.", "r²SCAN+rVV10": 0.04, "RPBE": -0.04, "PBEsol": 0.06}, {"member": "Pt", "note": "Its own record lists doubts.", "r²SCAN+rVV10": 0.13, "RPBE": 0.03, "PBEsol": 0.18}, {"member": "Rh", "note": "Its own record lists doubts.", "r²SCAN+rVV10": 0.3, "RPBE": 0.28, "PBEsol": 0.34}, {"member": "Ru", "note": "The surface reacts, and a lower structure may well have been missed.", "r²SCAN+rVV10": 0.64, "RPBE": 0.29, "PBEsol": 0.58}, {"member": "Sb", "note": "Its own record lists doubts.", "r²SCAN+rVV10": -0.14, "RPBE": -0.17, "PBEsol": -0.1}, {"member": "Sn", "note": "Its own record lists doubts.", "r²SCAN+rVV10": -0.04, "RPBE": -0.1, "PBEsol": -0.01}, {"member": "Ta", "note": "The surface reacts, and a lower structure may well have been missed.", "r²SCAN+rVV10": 0.86, "RPBE": 0.69, "PBEsol": 0.92}, {"member": "Ti", "note": "The surface reacts, and a lower structure may well have been missed.", "r²SCAN+rVV10": 1.04, "RPBE": 0.89, "PBEsol": 0.96}, {"member": "W", "note": "The surface reacts, and a lower structure may well have been missed.", "r²SCAN+rVV10": 0.92, "RPBE": 0.52, "PBEsol": 0.87}, {"member": "Zn", "note": "Its own record lists doubts.", "r²SCAN+rVV10": 0.17, "RPBE": 0.08, "PBEsol": 0.15}], "agreement": {"margin": 0.04, "RPBE against r²SCAN+rVV10": {"on_each_member's_sign": {"agree": 16, "disagree": 0, "too_close_to_tell": 8}, "on_each_pair's_order": {"agree": 219, "disagree": 11, "too_close_to_tell": 46}, "mean_difference": -0.108, "mean_absolute_difference_as_percent_of_the_mean_size": 35.2, "mean_absolute_difference_in_changes_between_members_as_percent_of_their_mean_size": 34.0}, "PBEsol against r²SCAN+rVV10": {"on_each_member's_sign": {"agree": 17, "disagree": 0, "too_close_to_tell": 4}, "on_each_pair's_order": {"agree": 181, "disagree": 2, "too_close_to_tell": 27}, "mean_difference": 0.00619, "mean_absolute_difference_as_percent_of_the_mean_size": 12.2, "mean_absolute_difference_in_changes_between_members_as_percent_of_their_mean_size": 12.1}}}, {"quantity": "energy per atom over the bulk metal, in eV", "methods_and_checks": ["Slab DFT in our DFT code, on the lowest flat and heaped clusters that a search with learned potentials and DFT found. Each semilocal method relaxed those, and any hybrid's or VASP's values are single points. A positive binding is a gain. One that breaks or much stretches a bond of the slab counts as reacted, and is used only where no other was found, or where most clusters react. A cluster is heaped if an atom sits on top of others, or stands over 1.2 Å above one and clearly further from the slab, so an upright one counts. Any other is called flat, and can be tilted, puckered or even three-dimensional. Either may be a saddle. This method missed our own marks against measurements. In r²SCAN+rVV10, dimers' binding on metals had a median error of 47% (0.09 eV; always guessing the measured median gives 34%), too strong in 6 of 14, with the right sign in 10 of 11 changes over 0.1 eV. Lone atoms' binding, nearly all on metals, had a median error of 26% (0.53 eV; always guessing the measured median gives 15%), too strong in 21 of 26, with the right sign in 48 of 62 changes over 0.1 eV. Whether the flat cluster of six is the lower gave the observed wetting in 50 of 59 pairs, and wrongly said 'wets' in 9 and 'does not wet' in 0, while guessing that metals alone are wetted gets 50. No nitride, silica or passivated face was among these. The search can miss a form's lowest cluster, and the slab, its mesh or a sheet's cell can be too small. A search of twice the effort from another seed, on 25 random pairs whose surface mostly stays intact, ended over 0.1 eV lower for 8 of 129 structures and as much higher for 1 (by at most 1.2 eV, or 11% of that one's binding against free atoms). It found 6 forms that the first hadn't, and missed 3. With a denser mesh (and a metal one layer thicker) or a wider sheet, the binding per atom of 12 clusters of four against free atoms moved by at most 0.09 eV (2%). Heaped less flat moved by at most 0.11 eV (10% of its mean size), but for one case whose new search missed the lowest heap, by 2.0 eV."], "members": [{"member": "Ag", "note": "Its own record lists doubts.", "r²SCAN+rVV10": 0.5, "RPBE": 0.33, "PBEsol": 0.5}, {"member": "Al", "note": "A reacted structure lies 2.0 eV lower in r²SCAN+rVV10. Its own record lists doubts.", "r²SCAN+rVV10": -0.36, "RPBE": -0.18, "PBEsol": -0.33}, {"member": "Au", "note": "Its own record lists doubts.", "r²SCAN+rVV10": 0.53, "RPBE": 0.33, "PBEsol": 0.51}, {"member": "Co", "note": "A reacted structure lies 0.5 eV lower in r²SCAN+rVV10. Its own record lists doubts.", "r²SCAN+rVV10": 1.15, "RPBE": 1.31}, {"member": "Cu", "note": "Its own record lists doubts.", "r²SCAN+rVV10": 0.79, "RPBE": 0.67, "PBEsol": 0.79}, {"member": "Fe", "note": "The surface reacts, and a lower structure may well have been missed.", "r²SCAN+rVV10": 0.44, "RPBE": 0.4}, {"member": "Ir", "note": "The surface reacts, and a lower structure may well have been missed.", "r²SCAN+rVV10": 1.71, "RPBE": 1.35, "PBEsol": 1.63}, {"member": "Mg", "note": "A reacted structure lies 0.5 eV lower in r²SCAN+rVV10. Its own record lists doubts.", "r²SCAN+rVV10": -0.76, "RPBE": -0.47, "PBEsol": -0.67}, {"member": "Mo", "note": "A reacted structure lies 3.6 eV lower in r²SCAN+rVV10. Its own record lists doubts.", "r²SCAN+rVV10": 1.83, "RPBE": 1.76, "PBEsol": 1.86}, {"member": "Nb", "note": "The surface reacts, and a lower structure may well have been missed.", "r²SCAN+rVV10": -1.52, "RPBE": -1.63, "PBEsol": -1.25}, {"member": "Ni", "note": "Its own record lists doubts.", "r²SCAN+rVV10": 1.11, "RPBE": 1.03}, {"member": "Pd", "note": "Its own record lists doubts.", "r²SCAN+rVV10": 0.71, "RPBE": 0.51, "PBEsol": 0.71}, {"member": "Pt", "note": "Its own record lists doubts.", "r²SCAN+rVV10": 1.09, "RPBE": 0.88, "PBEsol": 1.1}, {"member": "Rh", "note": "Its own record lists doubts.", "r²SCAN+rVV10": 1.42, "RPBE": 1.23, "PBEsol": 1.47}, {"member": "Ru", "note": "The surface reacts, and a lower structure may well have been missed.", "r²SCAN+rVV10": 1.55, "RPBE": 1.25, "PBEsol": 1.53}, {"member": "Ta", "note": "The surface reacts, and a lower structure may well have been missed.", "r²SCAN+rVV10": -1.6, "RPBE": -1.75, "PBEsol": -1.32}, {"member": "Ti", "note": "The surface reacts, and a lower structure may well have been missed.", "r²SCAN+rVV10": -2.46, "RPBE": -2.41, "PBEsol": -2.19}, {"member": "W", "note": "The surface reacts, and a lower structure may well have been missed.", "r²SCAN+rVV10": -0.18, "RPBE": -0.45, "PBEsol": -0.1}, {"member": "Zn", "note": "Its own record lists doubts.", "r²SCAN+rVV10": 0.03, "RPBE": 0.0, "PBEsol": 0.01}], "agreement": {"margin": 0.04, "RPBE against r²SCAN+rVV10": {"on_each_member's_sign": {"agree": 18, "disagree": 0, "too_close_to_tell": 1}, "on_each_pair's_order": {"agree": 160, "disagree": 5, "too_close_to_tell": 6}, "mean_difference": -0.0958, "mean_absolute_difference_as_percent_of_the_mean_size": 16.1, "mean_absolute_difference_in_changes_between_members_as_percent_of_their_mean_size": 14.0}, "PBEsol against r²SCAN+rVV10": {"on_each_member's_sign": {"agree": 15, "disagree": 0, "too_close_to_tell": 1}, "on_each_pair's_order": {"agree": 119, "disagree": 0, "too_close_to_tell": 1}, "mean_difference": 0.0606, "mean_absolute_difference_as_percent_of_the_mean_size": 7.3, "mean_absolute_difference_in_changes_between_members_as_percent_of_their_mean_size": 8.0}}}, {"quantity": "heaped less flat, for the whole cluster (positive if flat is lower), in eV", "methods_and_checks": ["Slab DFT in our DFT code, on the lowest flat and heaped clusters that a search with learned potentials and DFT found. Each semilocal method relaxed those, and any hybrid's or VASP's values are single points. A positive binding is a gain. One that breaks or much stretches a bond of the slab counts as reacted, and is used only where no other was found, or where most clusters react. A cluster is heaped if an atom sits on top of others, or stands over 1.2 Å above one and clearly further from the slab, so an upright one counts. Any other is called flat, and can be tilted, puckered or even three-dimensional. Either may be a saddle. This method missed our own marks against measurements. In r²SCAN+rVV10, dimers' binding on metals had a median error of 47% (0.09 eV; always guessing the measured median gives 34%), too strong in 6 of 14, with the right sign in 10 of 11 changes over 0.1 eV. Lone atoms' binding, nearly all on metals, had a median error of 26% (0.53 eV; always guessing the measured median gives 15%), too strong in 21 of 26, with the right sign in 48 of 62 changes over 0.1 eV. Whether the flat cluster of six is the lower gave the observed wetting in 50 of 59 pairs, and wrongly said 'wets' in 9 and 'does not wet' in 0, while guessing that metals alone are wetted gets 50. No nitride, silica or passivated face was among these. The search can miss a form's lowest cluster, and the slab, its mesh or a sheet's cell can be too small. A search of twice the effort from another seed, on 25 random pairs whose surface mostly stays intact, ended over 0.1 eV lower for 8 of 129 structures and as much higher for 1 (by at most 1.2 eV, or 11% of that one's binding against free atoms). It found 6 forms that the first hadn't, and missed 3. With a denser mesh (and a metal one layer thicker) or a wider sheet, the binding per atom of 12 clusters of four against free atoms moved by at most 0.09 eV (2%). Heaped less flat moved by at most 0.11 eV (10% of its mean size), but for one case whose new search missed the lowest heap, by 2.0 eV."], "members": [{"member": "Au", "note": "Its own record lists doubts.", "r²SCAN+rVV10": 1.27, "RPBE": 0.48, "PBEsol": 1.19}, {"member": "Bi", "note": "Its own record lists doubts.", "r²SCAN+rVV10": 3.07, "RPBE": 2.5, "PBEsol": 3.21}, {"member": "Pt", "note": "Its own record lists doubts.", "r²SCAN+rVV10": 2.48, "RPBE": 1.72, "PBEsol": 2.38}, {"member": "Sb", "note": "Its own record lists doubts.", "r²SCAN+rVV10": 3.01, "RPBE": 2.43, "PBEsol": 3.15}, {"member": "Sn", "note": "Its own record lists doubts.", "r²SCAN+rVV10": 2.5, "RPBE": 1.98, "PBEsol": 2.59}, {"member": "Zn", "note": "Its own record lists doubts.", "r²SCAN+rVV10": 1.09, "RPBE": 0.41, "PBEsol": 1.02}], "agreement": {"margin": 0.05, "all methods": {"on_each_member's_sign": {"agree": 6, "disagree": 0}, "on_each_pair's_order": {"agree": 14, "disagree": 0, "too_close_to_tell": 1}}, "RPBE against r²SCAN+rVV10": {"on_each_member's_sign": {"agree": 6, "disagree": 0}, "on_each_pair's_order": {"agree": 14, "disagree": 0, "too_close_to_tell": 1}, "mean_difference": -0.65, "mean_absolute_difference_as_percent_of_the_mean_size": 29.1, "mean_absolute_difference_in_changes_between_members_as_percent_of_their_mean_size": 13.3}, "PBEsol against r²SCAN+rVV10": {"on_each_member's_sign": {"agree": 6, "disagree": 0}, "on_each_pair's_order": {"agree": 14, "disagree": 0, "too_close_to_tell": 1}, "mean_difference": 0.02, "mean_absolute_difference_as_percent_of_the_mean_size": 4.6, "mean_absolute_difference_in_changes_between_members_as_percent_of_their_mean_size": 13.3}}}]}